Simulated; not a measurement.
{"series": "Adsorption of O3 on monoclinic HfO₂(-111)", "what_changes": "how the surface is ended", "about": "These values are gathered from the members' own records, and the series may have further members that aren't given here. A pair of members is compared in the methods that have both. The methods disagree on it if two put it in opposite orders, each by more than any stated margin, and it's otherwise too close to tell if one is within that margin. Signs are counted likewise. A percentage is null where the mean size is within the margin. Agreement between methods doesn't show that they're right.", "quantities": [{"quantity": "adsorption energy, in eV", "methods_and_checks": ["Plane-wave PAW DFT, with one adsorbate in a periodic slab's cell. A learned potential proposed the poses, r²SCAN+rVV10 relaxed the best, and the other functionals took its lowest structure, which they relaxed again on metals and left as it was elsewhere, so another form may be lower in them. Each value is for the lowest structure found in which the adsorbate stays whole, counted from the clean slab and the free adsorbate, and is negative for binding. A member that reacted in every start, or in effect in its lowest structure, is missing. Reactions weren't searched for and no barrier was calculated, so a member with no remark on a lower product may be only metastable too. Members can also differ in their cell, as each one's coverage shows, and unlike surfaces in their slab's thickness and in how fully they're ended."], "members": [{"member": "bare monoclinic HfO₂(-111)", "note": "0.8 per nm²; O bonded to the surface's Hf at 2.14 Å", "r²SCAN+rVV10": -1.31, "rev-vdW-DF2": -0.85, "RPBE-D3": -0.53, "HSE06-D3": -1.01, "ωB97M-V": -1.11}, {"member": "chlorinated monoclinic HfO₂(-111), with 2.3 terminal Cl and 6.9 bridging Cl per nm²", "note": "0.8 per nm²; no bond to the surface; the search also met a lower product of a reaction, at -0.48 eV in r²SCAN+rVV10; its class is unchecked against measurements", "r²SCAN+rVV10": -0.27, "rev-vdW-DF2": -0.21, "RPBE-D3": -0.14, "HSE06-D3": -0.18, "ωB97M-V": -0.22}, {"member": "fluorinated monoclinic HfO₂(-111), with 18.3 F per nm²", "note": "0.8 per nm²; O bonded to the surface's Hf at 2.60 Å; counted from a metastable form of the clean slab; its class is unchecked against measurements", "r²SCAN+rVV10": -0.52, "rev-vdW-DF2": -0.3, "RPBE-D3": -0.03, "HSE06-D3": -0.3, "ωB97M-V": -0.46}, {"member": "hydroxylated monoclinic HfO₂(-111), with 2.3 terminal OH and 2.3 bridging OH per nm²", "note": "0.8 per nm²; O bonded to the surface's Hf at 2.32 Å; its class is unchecked against measurements", "r²SCAN+rVV10": -0.97, "rev-vdW-DF2": -0.79, "RPBE-D3": -0.48, "HSE06-D3": -0.46, "ωB97M-V": -0.45}, {"member": "hydroxylated monoclinic HfO₂(-111), with 2.3 terminal OH, 2.3 bridging OH and 2.3 H₂O per nm²", "note": "0.8 per nm²; O bonded to the surface's Hf at 2.35 Å; its class is unchecked against measurements", "r²SCAN+rVV10": -0.88, "rev-vdW-DF2": -0.69, "RPBE-D3": -0.4, "HSE06-D3": -0.37, "ωB97M-V": -0.42}], "agreement": {"margin": 0.05, "all methods": {"on_each_member's_sign": {"agree": 4, "disagree": 0, "too_close_to_tell": 1}, "on_each_pair's_order": {"agree": 5, "disagree": 1, "too_close_to_tell": 4}}, "rev-vdW-DF2 against r²SCAN+rVV10": {"on_each_member's_sign": {"agree": 5, "disagree": 0}, "on_each_pair's_order": {"agree": 10, "disagree": 0}, "mean_difference": 0.222, "mean_absolute_difference_as_percent_of_the_mean_size": 28.1, "mean_absolute_difference_in_changes_between_members_as_percent_of_their_mean_size": 33.2}, "RPBE-D3 against r²SCAN+rVV10": {"on_each_member's_sign": {"agree": 4, "disagree": 0, "too_close_to_tell": 1}, "on_each_pair's_order": {"agree": 8, "disagree": 1, "too_close_to_tell": 1}, "mean_difference": 0.474, "mean_absolute_difference_as_percent_of_the_mean_size": 60.0, "mean_absolute_difference_in_changes_between_members_as_percent_of_their_mean_size": 51.8}, "HSE06-D3 against r²SCAN+rVV10": {"on_each_member's_sign": {"agree": 5, "disagree": 0}, "on_each_pair's_order": {"agree": 10, "disagree": 0}, "mean_difference": 0.326, "mean_absolute_difference_as_percent_of_the_mean_size": 41.3, "mean_absolute_difference_in_changes_between_members_as_percent_of_their_mean_size": 44.7}, "ωB97M-V against r²SCAN+rVV10": {"on_each_member's_sign": {"agree": 5, "disagree": 0}, "on_each_pair's_order": {"agree": 7, "disagree": 0, "too_close_to_tell": 3}, "mean_difference": 0.258, "mean_absolute_difference_as_percent_of_the_mean_size": 32.7, "mean_absolute_difference_in_changes_between_members_as_percent_of_their_mean_size": 53.0}}}]}